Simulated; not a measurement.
{"formula": "CrRe2Se4", "space_group": "P1", "property": "magnetic ground state among collinear orders", "method": {"name": "r²SCAN", "program": "dft", "known_error": "On insulators without a U in our tests, it told rightly whether a magnet has a net moment or is an antiferromagnet in 124 of 135, missed measured ordered moments by 0.4 μB on average, and gave an order to 9 of 22 that really have none. Its competing phases and elements may have used any of our builds. Put on one zero, their energies agreed within 0.13 meV per atom in nine of ten, but about one magnetic run in fifty ended in another state."}, "notes": ["The moments are spins alone, and a site's is that within a sphere whose radius is about 0.4 of its atom's shortest bond.", "A label such as Cr1 counts that element's sites, in the structure's order.", "The values with spin–orbit coupling rest on a further run, with no atom moved and the spins started along c. All the others leave it out.", "With spin–orbit coupling a gap in r²SCAN is usually too narrow, so it needn't be nearer the real one than the gap without."], "caution": "Some of these results are doubtful; see the notes after them.", "structure": {"cell": {"a": 6.615, "b": 6.649, "c": 6.66, "alpha": 93.8, "beta": 93.64, "gamma": 93.69}, "sites": [["Cr", "1a", 0, 0, 0], ["Cr", "1a", 0.138, 0.1752, 0.6868], ["Re", "1a", 0.0414, 0.3475, 0.2095], ["Re", "1a", 0.1786, 0.521, 0.9008], ["Re", "1a", 0.3496, 0.211, 0.036], ["Re", "1a", 0.8307, 0.305, 0.8611], ["Se", "1a", 0.2059, 0.0336, 0.3233], ["Se", "1a", 0.3082, 0.8878, 0.8202], ["Se", "1a", 0.3785, 0.5486, 0.2361], ["Se", "1a", 0.4644, 0.3779, 0.7178], ["Se", "1a", 0.7132, 0.1296, 0.175], ["Se", "1a", 0.8147, 0.9742, 0.6698], ["Se", "1a", 0.8624, 0.6394, 0.0724], ["Se", "1a", 0.9634, 0.4875, 0.5726]], "relaxed_in": "r²SCAN", "starting_structure": "a guess, made by putting other elements into another crystal's structure, and relaxing or resizing it with learned potentials"}, "values": {"magnetic_order": "ferrimagnetic", "kind_of_order_is_decided_in_this_method": true, "net_moment_μB_per_formula_unit": 0.0, "site_moments_μB": {"Cr1": 1.52, "Cr2": -1.52, "Re1": -0.19, "Re2": 0.19}, "with_spin_orbit": {"sizes_of_spin_moments_μB": {"Cr": 1.52, "Re": {"from": 0.01, "to": 0.19}}}, "without_it_on_the_same_k_points": {"sizes_of_spin_moments_μB": {"Cr": 1.52, "Re": {"from": 0.0, "to": 0.19}}}, "list_of_orders": [{"order": "the ground state's order (spins opposed in all of the Cr1–Cr2 pairs at 2.64 Å, all at 4.66 Å, all at 5.89 Å and all at 6.16 Å)", "energy_meV_per_magnetic_atom": 0}, {"order": "spins opposed in all of the Cr1–Cr2 pairs at 2.64 Å, none at 4.66 Å, all at 5.89 Å and all at 6.16 Å", "energy_meV_per_magnetic_atom": 1.7}, {"order": "spins opposed in all of the Cr1–Cr2 pairs at 2.64 Å, all at 4.66 Å, none at 5.89 Å and all at 6.16 Å", "energy_meV_per_magnetic_atom": 1.7}, {"order": "spins opposed in all of the Cr1–Cr2 pairs at 2.64 Å, none at 4.66 Å, none at 5.89 Å and all at 6.16 Å", "energy_meV_per_magnetic_atom": 3.7}]}, "ground_state": {"method": "r²SCAN", "program": "dft", "energy_above_hull_meV_per_atom": 66}, "notes_on_the_results": {"notes": ["By their coarse meshes of k-points, the list's energies can be several meV off.", "Its opposed Cr moments are equal, as in an antiferromagnet, and it counts as ferrimagnetic only because no symmetry relates their sites. Spins are opposed in all of the Cr1–Cr2 pairs at 2.64 Å.", "This is the lowest state found from 17 collinear starts. The list's distances and energies, per Cr, are from rougher runs with fewer k-points, on the structure relaxed from parallel spins. Some spins of a parallel start turned over by themselves, so there is no relaxed parallel state to compare with. The list leaves out further states, from +11.4 up.", "Without a U, the gap in r²SCAN of a compound with moments on an open d shell can be several times too narrow."]}}